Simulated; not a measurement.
{"property": "how strain changes a point defect's energies", "host": "monoclinic ZrO2", "formula": "ZrO2", "defect": "Si on a site of Zr paired with an interstitial O", "symbol": "Si_Zr–O_i", "method": "Plane-wave PAW DFT, in a supercell of 144 sites with one k-point away from Γ, Gaussian smearing of 0.01 eV and no symmetry, at 0 K and without vibrations, dispersion or spin–orbit coupling. Each charge starts from its own lowest site, structure and spin, which a search of many sites, rebonded shapes and random moves had found in r²SCAN and HSE06, without strain and with an older build. HSE06 relaxed the atoms to 0.005 eV/Å without strain, and to 0.01 at each strain of the series. DD-r²SCAN and r²SCAN each moved the atoms again, without strain. Each method has its own lattice and elastic constants, and its cutoff's middle is 510 eV in HSE06, 570 eV in DD-r²SCAN and 570 eV in r²SCAN. DD-r²SCAN is a dielectric-dependent global hybrid on r²SCAN, whose 20.6% of exact exchange is the inverse of r²SCAN's optical permittivity. Each relaxed cell was searched for lower electronic states, with an open shell's net spin held. A strained one starts from the unstrained structure and magnetic order, so another form may come lower under strain. Dipoles come from the stress less the perfect supercell's, averaged over the defect's own symmetry. Charged formation energies have Kumagai and Oba's correction, with r²SCAN's static permittivity and its slope in the strain. Their dipoles take the band edge's own slope, in place of the program's estimated offset.", "known_error": "Against measurements, and as a share of their mean size, HSE06 missed the volumes of 12 dopants in Si, Ge, GaAs and diamond by 20% on average, the pressure shifts of 16 levels in Si, Ge, GaAs and InP by 19%, and the traceless dipoles of 6 defects in Si and diamond by 26%, with every clear sign right. Most of those levels' shifts are largely the band's own. No other host was checked, and so no oxide or nitride.", "definitions": "Strain and stress are positive in tension. The conventional cell's a lies along x and its b in the plane of x and y, and tensors are listed as xx, yy, zz, yz, xz and xy. The elastic dipole is minus the formation energy's slope in the strain, with the atoms' chemical potentials fixed. The relaxation volume is that energy's slope in the pressure, where 1 Å³ is 6.24 meV/GPa. It's the crystal's change of volume at a fixed number of sites. An atom's listed neighbours are only its nearest, and may leave out bonds that are over about a tenth longer. A charged defect's values depend on where its electrons go, and have the Fermi level tied to the valence band's top unless they name the conduction band. Where a strain splits either edge, dipoles and slopes take its mean, while the series takes the highest valence state and the lowest conduction one. Under biaxial strain the crystal is a film on the named plane with a free face, and under uniaxial stress a bar along the named direction with free sides, both by linear elasticity. The values hold only for the printed form and its copies under the host's symmetry. Any form on an unlike site or along an unlike bond wasn't strained, though it can lie close in energy and have slopes of the other sign.", "notes": ["By the search it can also take the charge +2, at which it wasn't strained.", "All the methods share a supercell and k-point that needn't have the host's symmetry. Where an unpaired electron has nearly equal orbitals to choose from, that can pick one or turn the dipole.", "At a biaxial strain of -2% in HSE06, the charge 0 may have changed its form, as an atom moved 0.52 Å and its energy is 49 meV lower than the stresses account for."], "host_crystal": {"space_group": "P2_1/c", "a_b_c_Å": {"HSE06": [5.15, 5.197, 5.323], "DD-r²SCAN": [5.135, 5.199, 5.305], "r²SCAN": [5.153, 5.225, 5.33]}, "β_in_HSE06_degrees": 99.6, "volume_per_atom_Å3": {"HSE06": 11.71, "DD-r²SCAN": 11.65, "r²SCAN": 11.8}, "bulk_modulus_GPa": {"HSE06": 203, "DD-r²SCAN": 185, "r²SCAN": 176}, "elastic_constants_in_HSE06_GPa": {"C11": 344, "C12": 177, "C13": 107, "C15": 45, "C22": 393, "C23": 170, "C25": -6, "C33": 293, "C35": 1, "C44": 87, "C46": -10, "C55": 92, "C66": 130}, "band_gap_eV": {"HSE06": 5.3, "DD-r²SCAN": 6.02, "r²SCAN": 4.15}, "gap_under_pressure_meV_per_GPa": {"HSE06": -3.6, "DD-r²SCAN": 1.9, "r²SCAN": 0.8}, "dipole_to_add_per_unit_charge_for_the_conduction_band_in_HSE06_eV": [0.1, 3.7, -3.5, 0.0, -2.1, 0.0]}, "states": [{"charge": 1, "net_spin_μB": 1, "structure_in_HSE06": {"point_group_within_0.04_Å": "1", "in_words": "One Si has 6 O at 1.72 to 1.87 Å, and lies 0.64 Å from a site of Zr, which in the perfect crystal has 7 neighbours at a mean 2.15 Å. One O has 1 O at 1.30 Å and 1 Zr at 2.24 Å, and lies 0.61 Å from a site of O, which in the perfect crystal has 3 neighbours at a mean 2.08 Å. One O lies between the sites, with 1 O at 1.30 Å and 1 Si at 1.84 Å. The host's other largest moves are O by 0.43 Å, O by 0.38 Å, O by 0.36 Å and O by 0.36 Å. The largest moments, in μB, are 0.49 on O and 0.35 on O.", "nearest_atoms_Å": ["O -0.37 -1.20 0.12", "O -0.31 0.05 0.49", "Si 0.70 1.11 -0.64", "O 1.66 2.25 -1.51", "O -0.85 1.98 -0.65", "O 1.33 1.89 0.88", "O -0.03 0.25 -2.05", "O 2.01 -0.17 -0.96", "Zr -2.45 -2.03 0.21", "O 1.80 -0.62 1.71"]}, "Bader_charges_and_volumes_in_HSE06": "Si +3.30 e and 2.7 Å³; O -0.46 e and 10.2 Å³; O -0.45 e and 10.0 Å³; the perfect host's O -1.36 e and 12.7 Å³; the perfect host's Zr +2.73 e and 9.8 Å³", "elastic_dipole_eV": {"HSE06": [-6.2, -1.3, 6.6, -8.5, 1.6, 2.0], "DD-r²SCAN": [-6.8, -2.5, 5.9, -8.6, 1.7, 1.9], "r²SCAN": [-5.8, -2.1, 5.0, -7.7, 1.3, 1.8]}, "relaxation_volume_Å3": {"HSE06": 0.1, "DD-r²SCAN": -0.1, "r²SCAN": -0.1}, "relaxation_volume_with_the_Fermi_level_at_the_conduction_band_Å3": {"HSE06": -0.5, "DD-r²SCAN": 0.2, "r²SCAN": 0.0}, "slopes_of_the_formation_energy": {"meV_per_%_of_biaxial_strain": {"(0 0 1)": {"HSE06": 144, "DD-r²SCAN": 158, "r²SCAN": 134}}, "meV_per_%_of_strain_under_uniaxial_stress": {"[1 0 0]": {"HSE06": 74, "DD-r²SCAN": 68, "r²SCAN": 59}}}}, {"charge": 0, "net_spin_μB": 0, "structure_in_HSE06": {"point_group_within_0.1_Å": "1", "in_words": "One Si has 5 O at 1.66 to 1.80 Å, and lies 0.69 Å from a site of Zr, which in the perfect crystal has 7 neighbours at a mean 2.15 Å. One O lies between the sites, with 1 O at 1.42 Å and 1 Si at 1.75 Å. One O has 1 O at 1.42 Å and 2 Zr at 2.17 to 2.22 Å, and lies 0.58 Å from a site of O, which in the perfect crystal has 3 neighbours at a mean 2.08 Å. The host's other largest moves are O by 0.42 Å, O by 0.37 Å and O by 0.36 Å.", "nearest_atoms_Å": ["Si 0.48 -1.23 -0.59", "O -0.24 -0.10 0.52", "O -0.26 1.27 0.13", "O -0.92 -2.10 -0.79", "O 1.66 -2.12 -1.53", "O 0.04 -0.21 -1.98", "O 1.25 -2.00 0.84", "Zr -2.30 2.02 0.08", "Zr 0.26 1.52 2.28", "O 1.99 0.63 1.53"]}, "Bader_charges_and_volumes_in_HSE06": "Si +3.28 e and 3.0 Å³; O -0.85 e and 11.0 Å³; O -0.70 e and 10.4 Å³", "elastic_dipole_eV": {"HSE06": [-0.4, -3.0, -1.1, 4.5, 0.6, 4.3], "DD-r²SCAN": [-0.1, -4.2, 0.3, 4.6, 0.3, 4.8], "r²SCAN": [0.3, -3.6, 0.4, 4.3, 0.3, 4.7]}, "relaxation_volume_Å3": {"HSE06": -0.9, "DD-r²SCAN": 0.0, "r²SCAN": 0.2}, "slopes_of_the_formation_energy": {"meV_per_%_of_biaxial_strain": {"(0 0 1)": {"HSE06": 27, "DD-r²SCAN": 48, "r²SCAN": 39}}, "meV_per_%_of_strain_under_uniaxial_stress": {"[1 0 0]": {"HSE06": -6, "DD-r²SCAN": -16, "r²SCAN": -16}}}}, {"charge": -2, "net_spin_μB": 0, "structure_in_HSE06": {"point_group_within_0.1_Å": "1", "in_words": "One Si has 4 O at 1.63 to 1.67 Å, and lies 0.65 Å from a site of Zr, which in the perfect crystal has 7 neighbours at a mean 2.15 Å. One O lies between the sites, with 2 Zr at 2.03 to 2.08 Å, 1 Zr at 2.35 Å and 2 O at 2.42 to 2.43 Å. One O lies between the sites, with 4 Zr at 2.19 to 2.26 Å and 4 O at 2.43 to 2.60 Å. A site of O, which in the perfect crystal has 3 neighbours at a mean 2.08 Å, is empty, with 1 Zr at 1.72 Å, 1 Zr at 1.94 Å and 1 Zr at 2.29 Å from its middle. The host's other largest moves are O by 0.68 Å, O by 0.55 Å, O by 0.46 Å and O by 0.39 Å.", "nearest_atoms_Å": ["O 0.47 0.96 -2.24", "O -0.33 -0.27 -0.30", "Si -0.20 -1.13 3.63", "O -1.42 -2.11 3.14", "O -0.83 0.21 4.34", "O 0.84 -2.08 4.53", "O -0.08 -0.46 2.11", "Zr -1.33 1.41 -1.42", "Zr 1.14 -0.97 -1.86", "Zr 0.93 1.03 0.93", "Zr -1.79 -1.27 1.06", "Zr 1.57 1.10 -4.31", "O 0.65 -0.69 -4.00", "O -2.82 0.06 -0.22", "O -0.81 2.15 0.50", "O 2.31 0.24 2.30"]}, "Bader_charges_and_volumes_in_HSE06": "Si +3.28 e and 3.1 Å³; O -1.31 e and 11.6 Å³; O -1.35 e and 11.4 Å³", "elastic_dipole_eV": {"HSE06": [-0.1, -4.8, -6.8, 7.5, 3.3, 8.0], "DD-r²SCAN": [1.0, -7.2, -3.3, 7.9, 3.2, 8.2], "r²SCAN": [1.4, -6.6, -2.8, 7.5, 3.1, 7.9]}, "relaxation_volume_Å3": {"HSE06": -3.5, "DD-r²SCAN": -2.1, "r²SCAN": -1.8}, "relaxation_volume_with_the_Fermi_level_at_the_conduction_band_Å3": {"HSE06": -2.4, "DD-r²SCAN": -2.7, "r²SCAN": -2.1}, "slopes_of_the_formation_energy": {"meV_per_%_of_biaxial_strain": {"(0 0 1)": {"HSE06": -2, "DD-r²SCAN": 40, "r²SCAN": 35}}, "meV_per_%_of_strain_under_uniaxial_stress": {"[1 0 0]": {"HSE06": -10, "DD-r²SCAN": -25, "r²SCAN": -26}}}}], "levels": [{"transition": "(+1/0)", "above_the_valence_band_eV": {"HSE06": 1.32, "DD-r²SCAN": 1.62, "r²SCAN": 0.62}, "growth_of_its_distance_from_the_valence_band_meV_per_GPa": {"HSE06": -6, "DD-r²SCAN": 1, "r²SCAN": 2}, "growth_of_its_distance_from_the_conduction_band_meV_per_GPa": {"HSE06": 3, "DD-r²SCAN": 1, "r²SCAN": -1}}, {"transition": "(0/-2)", "above_the_valence_band_eV": {"HSE06": 2.43, "DD-r²SCAN": 2.67, "r²SCAN": 1.53}, "growth_of_its_distance_from_the_valence_band_meV_per_GPa": {"HSE06": -8, "DD-r²SCAN": -7, "r²SCAN": -6}, "growth_of_its_distance_from_the_conduction_band_meV_per_GPa": {"HSE06": 5, "DD-r²SCAN": 8, "r²SCAN": 7}}], "agreement_of_the_methods": "Each of the defect's volumes and slopes has 3 methods. Of the 12 that aren't close to zero, they differ on the sign of 3 (the volume of the charge 0, the biaxial slope for the charge -2 on (0 0 1) and the shift of (+1/0) from the valence band), and their range is a median 47% of the largest size. They differ on the order of the charges' volumes.", "series_in_HSE06": {"hydrostatic_pressure": {"volume_change_%": [-1.5, 0.0, 1.5], "pressure_GPa": [2.91, 0.0, -3.05], "band_gap_eV": [5.294, 5.296, 5.311], "charge_+1": {"change_in_formation_energy_meV": [-2, 0, -13], "the_same_at_the_conduction_band_meV": [-4, 0, 1], "mean_distance_from_Si_to_its_6_nearest_O_Å": [1.803, 1.806, 1.81], "mean_distance_from_O_to_its_1_nearest_O_Å": [1.304, 1.304, 1.304]}, "charge_0": {"change_in_formation_energy_meV": [-8, 0, 21], "mean_distance_from_Si_to_its_5_nearest_O_Å": [1.742, 1.745, 1.749], "mean_distance_from_O_to_its_1_nearest_O_Å": [1.421, 1.42, 1.419]}, "charge_-2": {"change_in_formation_energy_meV": [-49, 0, 73], "mean_distance_from_Si_to_its_4_nearest_O_Å": [1.651, 1.653, 1.655], "mean_distance_from_O_to_its_2_nearest_Zr_Å": [2.056, 2.055, 2.053], "mean_distance_from_O_to_its_4_nearest_Zr_Å": [2.226, 2.233, 2.24]}, "(+1/0)_above_the_valence_band_eV": [1.317, 1.323, 1.357], "(0/-2)_above_the_valence_band_eV": [2.405, 2.425, 2.452]}, "biaxial_strain_on_(0 0 1)": {"strain_%": [-2.0, -1.0, 0.0, 1.0, 2.0], "stress_GPa": [-8.19, -4.09, 0.0, 3.97, 7.74], "volume_change_per_unit_strain": 1.05, "band_gap_eV": [5.553, 5.396, 5.296, 5.226, 5.17], "rise_of_the_valence_top_beyond_its_mean_slope_meV": [-42, -12, 0, -10, -36], "charge_+1": {"change_in_formation_energy_meV": [-383, -172, 0, 120, 193], "the_same_at_the_conduction_band_meV": [-126, -72, 0, 50, 66], "mean_distance_from_Si_to_its_6_nearest_O_Å": [1.793, 1.8, 1.806, 1.812, 1.817], "mean_distance_from_O_to_its_1_nearest_O_Å": [1.299, 1.302, 1.304, 1.306, 1.308]}, "charge_0": {"change_in_formation_energy_meV": [-160, -32, 0, 19, 22], "mean_distance_from_Si_to_its_5_nearest_O_Å": [1.793, 1.743, 1.745, 1.748, 1.75], "mean_distance_from_O_to_its_1_nearest_O_Å": [1.417, 1.418, 1.42, 1.422, 1.424]}, "charge_-2": {"change_in_formation_energy_meV": [54, 12, 0, -1, -18], "mean_distance_from_Si_to_its_4_nearest_O_Å": [1.651, 1.652, 1.653, 1.654, 1.653], "mean_distance_from_O_to_its_2_nearest_Zr_Å": [2.039, 2.047, 2.055, 2.065, 2.075], "mean_distance_from_O_to_its_4_nearest_Zr_Å": [2.226, 2.23, 2.233, 2.235, 2.236]}, "(+1/0)_above_the_valence_band_eV": [1.546, 1.462, 1.323, 1.222, 1.152], "(0/-2)_above_the_valence_band_eV": [2.532, 2.448, 2.425, 2.415, 2.406]}, "uniaxial_stress_along_[1 0 0]": {"strain_%": [-1.0, 0.0, 1.0], "stress_GPa": [-2.3, 0.0, 2.43], "volume_change_per_unit_strain": 0.47, "band_gap_eV": [5.296, 5.296, 5.285], "charge_+1": {"change_in_formation_energy_meV": [-71, 0, 71], "the_same_at_the_conduction_band_meV": [-71, 0, 60], "mean_distance_from_Si_to_its_6_nearest_O_Å": [1.805, 1.806, 1.808], "mean_distance_from_O_to_its_1_nearest_O_Å": [1.303, 1.304, 1.305]}, "charge_0": {"change_in_formation_energy_meV": [7, 0, -6], "mean_distance_from_Si_to_its_5_nearest_O_Å": [1.745, 1.745, 1.745], "mean_distance_from_O_to_its_1_nearest_O_Å": [1.42, 1.42, 1.42]}, "charge_-2": {"change_in_formation_energy_meV": [10, 0, -12], "mean_distance_from_Si_to_its_4_nearest_O_Å": [1.653, 1.653, 1.653], "mean_distance_from_O_to_its_2_nearest_Zr_Å": [2.055, 2.055, 2.056], "mean_distance_from_O_to_its_4_nearest_Zr_Å": [2.234, 2.233, 2.232]}, "(+1/0)_above_the_valence_band_eV": [1.401, 1.323, 1.246], "(0/-2)_above_the_valence_band_eV": [2.427, 2.425, 2.422]}}, "run_times": ["HSE06 relaxation and search for lower states of the perfect supercell, in the DFT code (144 atoms): 37 s on one H200.", "HSE06 relaxation and search for lower states, in the DFT code, 4 runs (145 atoms): 33 to 38 s each on one H100.", "HSE06 relaxations and searches for lower states under strain of the perfect supercell, in the DFT code, 2 runs (144 atoms): 54 to 107 s each on one H100.", "HSE06 relaxations and searches for lower states under strain of the perfect supercell, in the DFT code (144 atoms): 51 s on one H200.", "HSE06 relaxations and searches for lower states under strain, in the DFT code, 3 runs (145 atoms): 211 to 225 s each on one H100.", "DD-r²SCAN relaxation and search for lower states of the perfect supercell, in the DFT code (144 atoms): 49 s on one H200.", "DD-r²SCAN relaxation and search for lower states, in the DFT code, 3 runs (145 atoms): 46 to 48 s each on one H100.", "r²SCAN relaxation and search for lower states of the perfect supercell, in the DFT code (144 atoms): 147 s on 8 vCPUs (AMD EPYC).", "r²SCAN relaxation and search for lower states, in the DFT code, 3 runs (145 atoms): 177 to 1,003 s each on 8 vCPUs (AMD EPYC, Intel Xeon)."]}